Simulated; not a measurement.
{"material": "Fm-3m SnTe(111) on R-3m GeSb₂Te₄(0001)", "family": "junctions of semiconductors and insulators", "design": {"substrate": "GeSb2Te4", "film": "SnTe", "fit": 1}, "method": "One abrupt interface between two stoichiometric slabs in vacuum, at 0 K, with the film strained to the substrate. Indices are on the axes of each space group's standard setting. Each crystal was relaxed beforehand in r²SCAN+rVV10 in VASP. The learned potential PET-MAD ranked its faces and endings, and with D3 chose the arrangement, and but for magnetic metals and some other magnets set the film's thinning and inner displacements and each slab's far face, which DFT holds as they are. r²SCAN+rVV10 in our DFT code (PAW, 480 eV, dipole correction) relaxed up to 6 Å on each side of the interface, and the same atoms of each slab alone, for up to three pairs of endings. The values are those of the pair with the highest work of separation less the cost of its two cuts, which is the potential's less what the bare slabs gain in DFT. Band edges are those of the unstrained bulk crystals in HSE06, plus any spin–orbit shift, lined up by the atoms' potentials in each slab's middle, and followed to the interface along any field there. The spin–orbit shifts of GeSb₂Te₄ and SnTe are HSE06's own, on that build. They're how far the whole zone's edges move, against the mean potential, when the coupling is turned on.", "check_against_measurements": {"summary": "The valence offsets were compared with published measurements on 103 pairs, whatever face was measured, and the conduction offsets on 40, many of them derived from measured gaps. They were 0.91 and 0.93 eV off (root mean square). Half of the valence offsets were within 0.38 eV, but 19 missed by over 1 eV, and the worst by 3.9 eV. Sorted afterwards, those with a face that is said to be made neutral by a partly filled plane, or with a warning of a field, did no better than predicting no change, and those with a gap of over 6 eV were about 1.2 eV off. The work and the dipole are unchecked. About a fifth of the library was added after this comparison: most of its magnets, ordered alloys and semimetals, every crystal of over 24 atoms, and those with Pr, Nd or a noble gas.", "properties": {"valence offset": {"bar": "missed, with a mean error in a change of 0.92 eV, against a bar of 0.35 and 1.76 for predicting no change", "least_change_taken_as_resolved": "0.95 eV"}, "conduction offset": {"bar": "missed, with a mean error in a change of 0.70 eV, against a bar of 0.35 and 1.42 for predicting no change", "least_change_taken_as_resolved": "0.95 eV"}}}, "known_limit": "Our DFT code often warns that a k-mesh, which is shifted off Γ, lacks the crystal's symmetry. For 107 bulk crystals with that warning, the HSE06 gaps were within 0.1 eV of VASP's. Its effect on the slabs is untested.", "warnings": ["GeSb₂Te₄ is a small ordered cell, which stands for a crystal whose mixed atoms are usually disordered. Its gap and band edges may differ from a random one's by a few tenths of an eV.", "Nothing tests how far the two crystals would react in time, or whether this interface could be grown. Other faces, endings or oxygen contents can give very different values."], "caution": "Some of these results are doubtful; see the notes after them.", "substrate": {"formula": "GeSb2Te4", "space_group": "R-3m", "lattice_lengths_A": [4.26, 4.26, 41.25], "face": "(0001)", "cells_in_the_ending": 1, "outer_planes_before_relaxing": "Te, Sb at 1.7 Å", "on_the_relaxed_bare_face": "each element's outermost atom lies at a depth of 0.0 Å for Te, 1.7 Å for Sb and 5.4 Å for Ge", "hse06_gap_eV": 0.12, "r2scan_rvv10_gap_without_spin_orbit_coupling_eV": 0.31, "spin_orbit_coupling_included": true, "bare_ionisation_energy_eV": 4.61, "bare_electron_affinity_eV": 4.48}, "film": {"formula": "SnTe", "space_group": "Fm-3m", "lattice_lengths_A": [6.337, 6.337, 6.337], "face": "(111)", "cells_in_the_ending": 2, "outer_planes_before_relaxing": "Sn, Te₂ at 1.8 Å", "on_the_relaxed_bare_face": "each element's outermost atom lies at a depth of 0.0 Å for Sn and 1.4 Å for Te", "note": "The lattice lengths are the unstrained crystal's, and the bare levels the strained film's.", "hse06_gap_eV": null, "r2scan_rvv10_gap_without_spin_orbit_coupling_eV": 0.06, "spin_orbit_coupling_included": true, "bare_ionisation_energy_eV": null, "bare_electron_affinity_eV": null}, "fit": "2 cells of SnTe(111) on 2 of GeSb₂Te₄(0001), with [1-10] along [1-210], in 31.4 Å² and 56 atoms; the film is strained by −4.9% and −4.9% in the plane and +6.0% along its normal", "values": {"valence_offset_eV": null, "conduction_offset_eV": null, "work_of_separation_J_per_m2": 0.45, "shortest_distance_across_A": 3.27, "interface_dipole_eV": null, "alignment": null}, "standard_errors": {"valence_offset_eV": null, "conduction_offset_eV": null, "interface_dipole_eV": null}, "definitions": {"valence_offset_eV": "The film's valence edge less the substrate's.", "conduction_offset_eV": "The film's conduction edge less the substrate's.", "work_of_separation_J_per_m2": "The energy to part the interface into two relaxed slabs, with the film still strained.", "shortest_distance_across_A": "The shortest distance between an atom of the substrate and one of the film.", "interface_dipole_eV": "How far joining raises the film's levels against the substrate's, from where a common vacuum level puts them.", "standard_errors": "Rough allowances for tied endings, a field in a slab, charge in r²SCAN's bands or a semimetal's gap on the k-mesh. They aren't statistical, and leave out the method's own error."}, "search": ["the learned potential PET-MAD, with D3's dispersion, relaxed 32 placings, and has a work of separation of 0.46 J/m² for this one", "GeSb₂Te₄ ends, before relaxing and in one cell of its face, in Te, Sb at 1.7 Å", "SnTe(111) is made neutral by a partly filled outer plane, and ends, before relaxing and in 2 cells of its face, in Sn, Te₂ at 1.8 Å"], "other_endings": [], "bonding": "shortest distance across 3.27 Å (Sn–Te, the film's atom first); contacts within 1.17 times their covalent radii and 0.7 Å of both atoms' shortest: none", "structure": {"cell_A": [[4.26, 0.0, 0.0], [0.0, 7.378, 0.0], [0.0, 0.0, 67.2]], "symbols": "Te Sb Te Ge Te Sb Te Te Sb Te Ge Te Sb Te Te Sb Te Ge Te Sb Te Te Sb Te Ge Te Sb Te Sn Te Te Sn Sn Te Te Sn Sn Te Te Sn Sn Te Te Sn Sn Te Te Sn Sn Te Te Sn Sn Te Te Sn", "substrate_atoms": 28, "positions_from_the_learned_potential_A": [[0.0, 2.46, 7.08], [2.14, 1.23, 8.78], [0.0, 0.0, 10.79], [-0.0, 2.46, 12.44], [2.13, 1.23, 14.13], [2.13, 3.69, 16.14], [-0.0, 2.46, 17.84], [2.13, 1.23, 20.8], [0.0, 0.0, 22.5], [0.0, 2.46, 24.5], [2.13, 1.23, 26.19], [2.13, 3.69, 27.87], [0.0, 2.43, 29.91], [2.13, 1.19, 31.6], [2.13, 6.15, 7.08], [0.01, 4.92, 8.78], [2.13, 3.69, 10.79], [2.13, 6.15, 12.44], [4.26, 4.92, 14.13], [4.26, 7.38, 16.14], [2.13, 6.15, 17.84], [4.26, 4.92, 20.8], [2.13, 3.69, 22.5], [2.13, 6.15, 24.5], [4.26, 4.92, 26.19], [0.0, 0.0, 27.88], [2.13, 6.14, 29.77], [4.26, 4.96, 31.57], [0.01, 4.82, 60.12], [0.01, 2.41, 58.48], [2.14, 6.19, 58.63], [0.01, 7.31, 56.38], [2.14, 3.64, 56.75], [0.01, 4.9, 54.55], [2.14, 1.22, 54.68], [0.01, 2.43, 52.67], [2.14, 6.12, 52.67], [0.01, 7.35, 50.73], [2.14, 3.66, 50.73], [0.01, 4.89, 48.79], [2.14, 1.2, 48.79], [0.01, 2.43, 46.85], [2.14, 6.12, 46.85], [0.01, 7.35, 44.92], [2.14, 3.66, 44.92], [0.01, 4.89, 42.98], [2.14, 1.2, 42.98], [0.01, 2.43, 41.04], [2.14, 6.12, 41.04], [0.01, 7.34, 39.12], [2.14, 3.66, 39.18], [0.01, 4.93, 36.97], [2.15, 1.23, 37.31], [0.01, 2.35, 35.25], [2.14, 6.2, 35.28], [2.14, 3.72, 33.65]], "relaxed_positions_A": [[0.0, 2.46, 7.08], [2.14, 1.23, 8.78], [0.0, 0.0, 10.79], [0.0, 2.46, 12.44], [2.13, 1.23, 14.13], [2.13, 3.69, 16.14], [0.0, 2.46, 17.84], [2.13, 1.23, 20.8], [0.0, 0.0, 22.5], [0.0, 2.46, 24.5], [2.13, 1.23, 26.19], [2.13, 3.69, 27.89], [0.0, 2.46, 29.91], [2.13, 1.21, 31.61], [2.13, 6.15, 7.08], [0.01, 4.92, 8.78], [2.13, 3.69, 10.79], [2.13, 6.15, 12.44], [4.26, 4.92, 14.13], [4.26, 7.38, 16.14], [2.13, 6.15, 17.84], [4.26, 4.92, 20.8], [2.13, 3.69, 22.5], [2.13, 6.15, 24.5], [4.26, 4.92, 26.19], [0.0, 0.01, 27.86], [2.13, 6.17, 29.82], [4.26, 4.97, 31.58], [0.01, 4.84, 60.09], [0.0, 2.43, 58.45], [2.14, 6.21, 58.6], [0.01, 7.33, 56.35], [2.13, 3.66, 56.72], [0.01, 4.92, 54.52], [2.13, 1.24, 54.65], [0.01, 2.45, 52.64], [2.14, 6.14, 52.64], [0.01, 7.37, 50.7], [2.14, 3.68, 50.7], [0.01, 4.91, 48.76], [2.14, 1.22, 48.76], [0.01, 2.45, 46.82], [2.14, 6.14, 46.82], [0.01, 7.37, 44.89], [2.14, 3.68, 44.89], [0.01, 4.91, 42.95], [2.14, 1.22, 42.95], [0.01, 2.45, 41.01], [2.14, 6.14, 41.01], [0.01, 7.32, 39.06], [2.14, 3.71, 39.14], [0.01, 4.94, 36.96], [2.14, 1.24, 37.35], [0.0, 2.31, 35.22], [2.14, 6.25, 35.24], [2.13, 3.74, 33.74]], "largest_force_eV_per_A": 0.013}, "notes_on_the_results": {"warnings": ["Spin–orbit coupling may close or invert GeSb₂Te₄'s gap, so its edges may be out by a few tenths of an eV.", "Alone, the slab of SnTe has states deep in its gap, as a face that isn't fully reconstructed does. Its bare levels, the dipole and the work may therefore be far from a real surface's, and so may the line-up where the crystals hardly bond.", "Over the whole zone, and with spin–orbit coupling, HSE06 leaves SnTe next to no gap, so it has no band edges to line up.", "The comparison with measurements had no search of the whole zone, and took every spin–orbit shift from r²SCAN, so it doesn't test how the edges of GeSb₂Te₄ are found here."], "why_null": "Values of hse06_gap_eV, bare_ionisation_energy_eV, bare_electron_affinity_eV, valence_offset_eV, conduction_offset_eV, alignment and interface_dipole_eV that aren't known to be sound are left out."}, "run_times": ["structure search with the learned potential PET-MAD and D3 (56 atoms): 95 s on 16 vCPUs (AMD EPYC).", "r²SCAN+rVV10 potentials and edges of a bulk crystal in our DFT code, 2 runs (2 to 7 atoms): 4 to 18 s each on 16 vCPUs (AMD EPYC, Intel Xeon).", "HSE06 band edges of a bulk crystal in our DFT code, 2 runs (2 to 7 atoms): 4 to 31 s each on 16 vCPUs (AMD EPYC).", "r²SCAN+rVV10 relaxation of a slab in our DFT code, 3 runs (28 to 56 atoms): 49 to 240 s each on 16 vCPUs (Intel Xeon).", "r²SCAN+rVV10 single point of a slab in our DFT code, 3 runs (28 to 56 atoms): 30 to 81 s each on 16 vCPUs (AMD EPYC, Intel Xeon).", "HSE06 band edges of GeSb₂Te₄, at listed points and over the zone, in our DFT code (7 atoms): 35 s on 16 vCPUs (Intel Xeon).", "HSE06 band edges of GeSb₂Te₄ over the zone, without and with spin–orbit coupling, each started from r²SCAN, in our DFT code (7 atoms): 131 s on 16 vCPUs (Intel Xeon).", "HSE06 band edges of SnTe, at listed points and over the zone, in our DFT code (2 atoms): 7 s on 16 vCPUs (AMD EPYC).", "HSE06 band edges of SnTe over the zone, without and with spin–orbit coupling, each started from r²SCAN, in our DFT code (2 atoms): 16 s on 16 vCPUs (Intel Xeon)."]}